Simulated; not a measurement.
{"film": "amorphous In–Ga–Zn oxide (In:Ga:Zn = 2:3:1)", "defect": "one added O", "series": "Added O atoms in amorphous In–Ga–Zn oxide (In:Ga:Zn = 2:3:1), from site to site", "method": "Plane-wave PAW DFT in our DFT code, at the one k-point (¼, ¼, ¼) and at the film's own fixed lattice. r²SCAN found the structures, with the middle of a smooth cutoff at 330 eV in the searches and then at 540 eV. HSE06, DD-PBE0 and HISS are single points at those structures, at 510 eV. DD-PBE0 has 1/ε∞ = 0.282 of exact exchange, by the film's calculated ε∞, and HISS is a double range-separated hybrid. An even number of electrons was relaxed without spin, and then tested for a lower magnetic state in r²SCAN, but in the hybrids only at a peroxide's saddles with a narrow gap. \"HSE06, relaxed\" is no single point, but has each structure converged again in HSE06. At each charge DFT relaxed starting structures about the site. Where a first round of those gave a form of the wanted sort, with an even number of electrons, a learned potential proposed more. The lowest form of that sort was taken, which needn't be the lowest in the cell. Where hops were searched, it then settled, step by step, into any lower minimum that it reaches with its charge kept, either over less than 0.2 eV or, if that minimum is no hop away, by a way no higher than its lowest hop. The film wasn't annealed about it. At −2 the added O is an oxide ion like the rest, and is taken to be the one that is left over when all O are matched to the perfect film's sites by the least movement. At 0 two O are bonded, as a peroxide. The first starts lay within about 3.5 Å of the chosen O, and were followed wherever they relaxed to. The charge −1, which has one hole within 4.2 Å of the added O, was searched from their forms. A single hole counts as trapped if two atoms have at least 0.45 of its spin in r²SCAN, by Hirshfeld's moments. r²SCAN tends to spread a hole, and to distort the film too little about it. It may find none where a hybrid would, and the hybrids' single points may bind one too weakly. That, or a missed form, would make the correlation energy U too low. So a hole was also relaxed in HSE06 directly, with the metals pushed back from one O near the defect, and the spin set there. It began from r²SCAN's lowest minimum, or from the form with no hole, and r²SCAN's starts may include its result. In \"HSE06, relaxed\", levels and comparisons between sites take the lower of the two forms, unless that hole went over 4.2 Å away. Where it's over 0.1 eV the lower, those comparisons leave out the other methods' values that involve this charge, as a film's means always do. They leave out those values in every method where HSE06's hole didn't stay at the defect, and r²SCAN's lies over 0.2 eV above one that spread or went elsewhere. A hop moves the defect by over 1.5 Å, or changes which anions are bonded to each other. It keeps its charge all the way, and in r²SCAN has a barrier back of at least 0.15 eV. Ways on which the charge leaves for a band weren't aimed at, and don't count. An oxide ion often moves by pushing on the next, so any O within 3 Å of it may make that move. But where the spare's own place moves no more than 1.5 Å, it's called a rearrangement, and isn't ranked among the ion's hops. A peroxide's paths were searched without spin, so a lower one on which its two holes part would be missed. A hop's barrier is r²SCAN's highest saddle over the start, with no zero-point energy or correction for images. Where it has several, those within 0.1 eV of that one were tested too, and some lower ones, as where its prefactor is large. So was every saddle at which a peroxide's bond is over 1.6 Å long, or shared with a third O, as the hybrids raise those. Its rate adds the waiting time over any of them that lengthens the wait by a quarter or more in some method. An untested one may still be the slowest. A rate is along that one way, and counts no time in any minimum but the start. A hop's end may fall further. A single hop may be undone, so these aren't the activation energies of diffusion. Climbing-image nudged elastic bands (NEBs) ran towards the likeliest neighbouring minima. A saddle was sought at each hump, and any that converged was relaxed down both sides, until saddles, or NEBs with no hump, joined the two ends, or a few rounds had run. The lowest hops found are given, with each sort of end in turn. Rates are from harmonic transition-state theory with quantum modes and no thermal expansion, times Skodje and Truhlar's tunnelling factor for a parabolic barrier. A prefactor is one saddle's rate divided by exp(−barrier/kT), so it includes the zero-point energy, which the barrier leaves out. Every method's rate has r²SCAN's prefactor, in which any other mode within 15 cm⁻¹ of zero counts as 15. The modes are the whole cell's, at the lower cutoff. Structures and charges are r²SCAN's. A way that was still unjoined after a few rounds of NEBs was dropped, unless those put it under every joined hop, in which case more were run. In, Ga and Zn count as bonded to O, F or N within 2.65, 2.35 and 2.5 Å, and to Cl within 0.35 more. Two anions are bonded within 2.1 Å, or 2.3 with Cl. A metal's count of O leaves out an added O₂. Its bond to O is broken or made if it passes that length by 0.15 Å on both sides.", "film's_making": "The film is modelled by 8 cubic, periodic and stoichiometric cells of 174 atoms, with no surface and no hydrogen of their own. A learned potential cooled each from a melt, at 10 K/ps from 1,900 to 700 K, at no pressure. r²SCAN relaxed the cells to zero pressure, though a cube keeps a shear stress of about 1 GPa, and aged them: it put a vacancy (neutral, and +2) or a proton at each O, or a hydride beside each metal atom, relaxed, undid that and relaxed again, and kept any form that was over 0.04 eV lower with no O–O or metal–metal bond. A wider search can still find lower ones. A sputtered or ALD film isn't made so, and its structure may differ.", "known_errors": "At 14 sites of seven such defects in two compositions, r²SCAN's search was repeated with about twice the starts and paths. Two, of F and Cl in an O's place, found lower starts and hadn't ended. Of the others' 14 lowest barriers, eight stayed within 0.05 eV, and six fell, by 3 to 23%, so a lower hop is often missed. Converged again in cells four times as large, in r²SCAN at the lower cutoff, 13 barriers moved by 0.06 eV (root mean square; 4% of their mean), and one of them by about 20%. Another, which moves 26 atoms, didn't converge there. At the same structures, 94 r²SCAN barriers, none of them O₂'s, differed in VASP by 0.05 eV (root mean square; 4% of their mean), and the oxide ion's by 9%. Against the RPA at the same structures, 131 barriers of F, Cl, N₂ and the oxide ion differed by 8% in r²SCAN, 4% in HSE06, 5% in DD-PBE0 and 14% in HISS (root mean squares, over their mean of 1.3 eV). But 31 of a peroxide were on average 5% under the RPA's in r²SCAN, and 28% over it in HSE06, 33% in DD-PBE0 and 55% in HISS. These defects' prefactors weren't tested, and nor was the harmonic approximation.", "lab_check": "We know of no measured barrier or rate that is surely this defect's, so these values are unchecked.", "cell": {"atoms": "In24 Ga36 Zn12 O102", "side_Å": 12.98, "film's_density_g/cm³": 5.81}, "site": "cell 7, site 93, an O that was chosen at random, apart from its cell's others", "charges": [{"charge": "−2", "start": {"it_is": "an oxide ion", "its_anions": [{"atom": "O", "its_metals_(and_how_many_O_each_has)": "Ga at 1.84 Å (4 O), Ga at 2.06 Å (5 O), In at 2.11 Å (6 O)", "Bader_charge_e": -1.31}]}, "other_charges'_lowest_forms,_with_electrons_at_the_conduction_edge": {"0": {"away_Å": 3.8, "over_this_start,_with_that_move_but_no_barrier_eV": {"r²SCAN": 1.66, "HSE06": 1.91, "DD-PBE0": 2.79, "HISS": 2.71}}, "−1": {"away_Å": 0.1, "over_this_start,_with_that_move_but_no_barrier_eV": {"HSE06, relaxed": 1.23}}}, "search": "22 relaxations at neighbouring places, 15 NEBs and 13 saddles, some of which may be the same", "hops": [{"hop": "the spare oxide ion moves on", "the_spare's_place_moves,_whichever_O_takes_it,_by_Å": 6.46, "saddles_on_the_way": 2, "film's_change": {"furthest_move": "O by 2.43 Å", "move_over_0.5_Å": "6 O, 1 Zn, 1 Ga and 1 In", "bonds_broken": "4 In–O, 3 Ga–O and 2 Zn–O", "bonds_made": "2 In–O, 5 Ga–O and 2 Zn–O"}, "saddle": {"its_unstable_mode_moves_most": "O", "moving_O's_metals": "Ga at 1.83 Å (4 O), In at 2.35 Å (6 O), In at 2.39 Å (7 O)", "atoms_within_3.5_Å_of_the_moving_O_xyz": "O 0.00 0.00 0.00; Ga -0.73 -0.52 -1.60; In 1.38 -0.12 1.90; In 0.73 2.12 -0.82; Ga -1.40 1.73 1.49; O -1.41 2.29 -0.29; O 2.24 1.43 0.72; O 0.00 0.72 -2.77; O 0.22 1.71 2.38; In -1.90 -1.46 1.79; O 0.15 -1.71 2.47; Ga 2.97 0.03 -0.60; O -2.56 -0.23 -1.72; O -1.18 -2.85 0.37; O 2.36 -1.08 -1.98; O -0.52 -2.18 -2.47; O 3.04 -1.25 0.90; O -2.40 0.47 2.39", "imaginary_wavenumber_cm⁻¹": 71}, "end": {"it_is": "an oxide ion", "its_anions": [{"atom": "O", "its_metals_(and_how_many_O_each_has)": "Ga at 1.96 Å (5 O), Ga at 1.96 Å (5 O), Zn at 1.98 Å (4 O), In at 2.45 Å (6 O)", "Bader_charge_e": -1.31}]}, "end_over_the_start_eV": {"r²SCAN": 0.18, "HSE06": 0.23, "DD-PBE0": 0.27, "HISS": 0.35, "HSE06, relaxed": 0.25}, "barrier_eV": {"r²SCAN": 0.9, "HSE06": 1.04, "DD-PBE0": 1.08, "HISS": 1.22, "HSE06, relaxed": 1.06}, "barrier's_range_across_methods": {"eV": 0.32, "percent_of_their_mean": 31}, "zero-point_change_eV": -0.06, "rates": {"100 °C": {"prefactor_THz": 10.0, "log10_of_the_rate_per_second": {"r²SCAN": 0.9, "HSE06": -1.1, "DD-PBE0": -1.6, "HISS": -3.5, "HSE06, relaxed": -1.3}, "range_in_decades": 4.4}, "250 °C": {"prefactor_THz": 7.6, "log10_of_the_rate_per_second": {"r²SCAN": 4.2, "HSE06": 2.8, "DD-PBE0": 2.5, "HISS": 1.1, "HSE06, relaxed": 2.7}, "range_in_decades": 3.1}, "400 °C": {"prefactor_THz": 6.7, "log10_of_the_rate_per_second": {"r²SCAN": 6.1, "HSE06": 5.0, "DD-PBE0": 4.7, "HISS": 3.7, "HSE06, relaxed": 4.9}, "range_in_decades": 2.4}}}, {"hop": "the spare oxide ion moves on", "the_spare's_place_moves,_whichever_O_takes_it,_by_Å": 4.17, "saddles_on_the_way": 1, "film's_change": {"furthest_move": "O by 1.70 Å", "move_over_0.5_Å": "11 O, 1 Ga, 1 Zn and 1 In", "bonds_broken": "2 In–O, 2 Ga–O and 3 Zn–O", "bonds_made": "3 In–O, 2 Ga–O and 2 Zn–O"}, "saddle": {"its_unstable_mode_moves_most": "Zn", "moving_O's_metals": "Ga at 1.92 Å (6 O), In at 2.06 Å (6 O), Zn at 2.45 Å (5 O)", "atoms_within_3.5_Å_of_the_moving_O_xyz": "O 0.00 0.00 0.00; Ga -0.07 -1.21 -1.50; In -1.34 -1.12 1.10; Zn 1.78 -1.63 0.46; Ga -0.95 1.96 1.38; O -0.02 -2.60 -0.02; O 0.82 1.44 2.04; O 1.81 -1.43 -1.49; O -0.29 0.40 -2.71; O -2.34 -0.97 -1.11; In -1.98 1.13 -1.59; O -2.38 0.75 1.40; O -1.26 2.65 -0.32; Ga 2.06 2.16 0.87; O -0.77 -1.34 3.14", "imaginary_wavenumber_cm⁻¹": 111}, "end": {"it_is": "an oxide ion", "its_anions": [{"atom": "O", "its_metals_(and_how_many_O_each_has)": "Zn at 1.96 Å (4 O), Ga at 1.98 Å (6 O), In at 2.06 Å (6 O)", "Bader_charge_e": -1.27}]}, "end_over_the_start_eV": {"r²SCAN": 0.78, "HSE06": 0.76, "DD-PBE0": 0.77, "HISS": 0.71, "HSE06, relaxed": 0.76}, "barrier_eV": {"r²SCAN": 0.97, "HSE06": 0.95, "DD-PBE0": 0.95, "HISS": 0.92, "HSE06, relaxed": 0.94}, "barrier's_range_across_methods": {"eV": 0.06, "percent_of_their_mean": 6}, "zero-point_change_eV": -0.01, "rates": {"100 °C": {"prefactor_THz": 98.0, "log10_of_the_rate_per_second": {"r²SCAN": 0.9, "HSE06": 1.2, "DD-PBE0": 1.2, "HISS": 1.6, "HSE06, relaxed": 1.3}, "range_in_decades": 0.8}, "250 °C": {"prefactor_THz": 100.0, "log10_of_the_rate_per_second": {"r²SCAN": 4.7, "HSE06": 4.9, "DD-PBE0": 4.9, "HISS": 5.2, "HSE06, relaxed": 4.9}, "range_in_decades": 0.5}, "400 °C": {"prefactor_THz": 110.0, "log10_of_the_rate_per_second": {"r²SCAN": 6.8, "HSE06": 6.9, "DD-PBE0": 6.9, "HISS": 7.2, "HSE06, relaxed": 7.0}, "range_in_decades": 0.4}}, "notes": ["Much of the cell rearranges on the way, so its barrier and prefactor may depend strongly on the cell's size."]}], "barriers_of_the_other_hops_that_were_found,_in_r²SCAN_at_the_lower_cutoff_eV": [1.16, 1.34, 2.01], "notes": ["r²SCAN's search also met a minimum 0.73 eV under the start, with the defect 7.0 Å away and 44 of the atoms moved by over 0.5 Å. That may be a gain of the film's own."]}, {"charge": "0", "start": {"it_is": "a peroxide ion", "bonds": ["O–O at 1.480 Å"], "its_anions": [{"atom": "O", "its_metals_(and_how_many_O_each_has)": "Ga at 1.95 Å (5 O), In at 2.32 Å (6 O), In at 2.45 Å (6 O)", "Bader_charge_e": -0.72}, {"atom": "O", "its_metals_(and_how_many_O_each_has)": "Zn at 2.03 Å (5 O), In at 2.14 Å (4 O)", "Bader_charge_e": -0.7}]}, "other_charges'_lowest_forms,_with_electrons_at_the_conduction_edge": {"−2": {"away_Å": 3.8, "over_this_start,_with_that_move_but_no_barrier_eV": {"r²SCAN": -1.66, "HSE06": -1.91, "DD-PBE0": -2.79, "HISS": -2.71}}}, "search": "36 relaxations at neighbouring places, 14 NEBs and 20 saddles, some of which may be the same", "hops": [{"hop": "the O–O bond passes to another pair of O", "saddles_on_the_way": 1, "film's_change": {"furthest_move": "O by 1.74 Å", "move_over_0.5_Å": "1 O", "bonds_broken": "1 In–O and 1 Zn–O", "bonds_made": "3 In–O"}, "saddle": {"its_unstable_mode_moves_most": "O", "bonds": ["O–O at 2.030 Å", "O–O at 1.854 Å"], "its_anions": [{"atom": "O", "its_metals_(and_how_many_O_each_has)": "Ga at 1.89 Å (5 O), In at 2.13 Å (5 O), In at 2.34 Å (6 O)", "Bader_charge_e": -1.09}, {"atom": "O", "its_metals_(and_how_many_O_each_has)": "Ga at 2.00 Å (5 O), In at 2.08 Å (5 O), In at 2.12 Å (6 O)", "Bader_charge_e": -1.0}, {"atom": "O", "its_metals_(and_how_many_O_each_has)": "Zn at 1.94 Å (4 O), In at 2.29 Å (5 O), In at 2.44 Å (6 O)", "Bader_charge_e": -0.67}], "moving_O's_metals": "Zn at 1.94 Å (4 O), In at 2.29 Å (5 O), In at 2.44 Å (6 O)", "atoms_within_3.5_Å_of_the_moving_O_xyz": "O 0.00 0.00 0.00; O 1.26 -0.18 1.35; Zn 1.46 -0.10 -1.28; O -1.38 -0.09 -1.48; In -2.01 1.10 0.17; In 0.31 -2.08 1.25; O 1.54 -2.14 -0.59; O -1.49 1.12 2.16; O -1.14 -2.61 -0.14; In 0.54 1.22 2.71; O 0.78 0.53 -2.93; O 3.10 0.60 -0.58; O -0.28 3.32 0.11; In 0.00 -2.75 -1.97; Ga -1.14 0.84 -3.11; Ga 3.18 0.36 1.27", "imaginary_wavenumber_cm⁻¹": 296}, "end": {"it_is": "a peroxide ion", "bonds": ["O–O at 1.514 Å"], "its_anions": [{"atom": "O", "its_metals_(and_how_many_O_each_has)": "Ga at 2.04 Å (5 O), In at 2.15 Å (6 O), In at 2.18 Å (6 O)", "Bader_charge_e": -0.76}, {"atom": "O", "its_metals_(and_how_many_O_each_has)": "Zn at 1.96 Å (4 O), In at 2.29 Å (6 O), In at 2.61 Å (5 O)", "Bader_charge_e": -0.69}]}, "end_over_the_start_eV": {"r²SCAN": 0.69, "HSE06": 0.77, "DD-PBE0": 0.79, "HISS": 0.86}, "barrier_eV": {"r²SCAN": 1.06, "HSE06": 1.51, "DD-PBE0": 1.6, "HISS": 1.89}, "barrier's_range_across_methods": {"eV": 0.83, "percent_of_their_mean": 55}, "zero-point_change_eV": -0.05, "rates": {"100 °C": {"prefactor_THz": 8.8, "log10_of_the_rate_per_second": {"r²SCAN": -1.3, "HSE06": -7.4, "DD-PBE0": -8.6, "HISS": -12.5}, "range_in_decades": 11.2}, "250 °C": {"prefactor_THz": 6.8, "log10_of_the_rate_per_second": {"r²SCAN": 2.6, "HSE06": -1.7, "DD-PBE0": -2.6, "HISS": -5.3}, "range_in_decades": 8.0}, "400 °C": {"prefactor_THz": 6.0, "log10_of_the_rate_per_second": {"r²SCAN": 4.9, "HSE06": 1.5, "DD-PBE0": 0.8, "HISS": -1.3}, "range_in_decades": 6.2}}}], "barriers_of_the_other_hops_that_were_found,_in_r²SCAN_at_the_lower_cutoff_eV": [1.1, 1.25, 1.29, 1.68, 1.73, 2.15, 2.3], "notes": ["In r²SCAN, HSE06, DD-PBE0 and HISS, another charge's lowest form lies under the top of every hop that was found, so it may sooner change its charge in a film that has free electrons. Doing so in place may take more.", "At the start, relaxing in HSE06 led to another structure, with a move of 0.5 Å, so that has no value."]}], "note_on_the_runs": "A run of rough relaxations has up to four, with the time of all and the steps of the longest.", "run_times": ["rough r²SCAN relaxations of a search, in our DFT code, 15 runs (175 atoms): 516 to 1,469 s each on 4 vCPUs (AMD EPYC, AMD EPYC 9755, Intel Xeon).", "rough r²SCAN bands, with their saddles and descents, in our DFT code, 29 runs (175 atoms): 192 to 6,633 s each on 4 vCPUs (AMD EPYC, AMD EPYC 9755, Intel Xeon).", "r²SCAN saddle search and single point, in our DFT code, 3 runs (175 atoms): 325 to 615 s each on 8 vCPUs (AMD EPYC 9755).", "single points in HSE06, DD-PBE0, HISS, with the search for lower states, in our DFT code, 6 runs (175 atoms): 39 to 50 s each on one H100.", "HSE06 saddle search and single point, in our DFT code, 3 runs (175 atoms): 35 to 65 s each on one H100.", "r²SCAN relaxation and single point, in our DFT code, 3 runs (175 atoms): 224 to 331 s each on 8 vCPUs (Intel Xeon).", "HSE06 relaxation and single point, in our DFT code, 3 runs (175 atoms): 23 to 25 s each on one H100.", "the whole cell's rough r²SCAN force constants, by finite differences, in our DFT code, 5 runs (175 atoms): 183 to 232 s each on one H100."]}